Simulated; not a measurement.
{"formula": "LuNi2SiH", "space_group": "Cmcm", "property": "orbital make-up of the electronic states", "method": {"name": "r²SCAN, with Löwdin's projections of the states", "program": "our DFT code", "known_error": "In our tests on 61 crystals, our DFT code and VASP agreed within 0.05 eV on a centre and 1 point on a share nine times in ten, but another choice of orbitals often changes a share by 10 to 60% of itself, and typically moves a centre by 0.1 eV, or by 0.3 for an early metal's d and 0.7 for a metal's p."}, "notes": ["Our DFT code projects the states on free atoms' orbitals, made orthogonal by Löwdin's method, and our own script averages over energy, so counts and shares are approximate.", "A shell's centre is the mean energy of the middle 80% of its filled states, over all its element's atoms, and its marks are the means around their 10% and 90% points. Its count includes its share of the bonds, so a formally empty shell has one too.", "Energies are from the Fermi level, and states are counted down to −12 eV, or −17 for Lu 5d and Si 3p. A shell may have gaps between its marks, so its centre is a mean and needn't be a level. Weight in a distant band can pull a mark far out, and the centre too.", "Densities of states are of both spins, and are converged to about 5%, except beside narrow peaks and in dips. Those at the Fermi level are averaged over about 0.1 eV, so beside a steep edge they take in its tail.", "The rest of the states lies in shells that aren't named, such as most elements' outer s, or in no orbital, as between the atoms. Most metals' empty p shells aren't projected on, so their neighbours' counts and shares take in part of that weight.", "The d shell of Lu is wide enough to take in part of the neighbours' states, so its weight in the filled states and at the Fermi level can be too high.", "r²SCAN puts Lu's filled 4f levels too high, so their centre is too shallow.", "These states are calculated without spin–orbit coupling, which would split Lu 4f."], "structure": {"cell": {"a": 3.67, "b": 9.913, "c": 6.587}, "sites": [["Lu", "4c", 0, 0.4392, 0.25], ["Ni", "8f", 0, 0.164, 0.057], ["Si", "4c", 0, 0.7222, 0.25], ["H", "4a", 0, 0, 0]], "relaxed_in": "r²SCAN", "starting_structure": "a guess, made by putting other elements into another crystal's structure, and relaxing or resizing it with learned potentials"}, "values": {"filled_shells": {"Lu 5d": {"electrons_per_atom": 2.3, "centre_eV": -3.54, "lower_mark_eV": -8.2, "upper_mark_eV": -0.7}, "Lu 4f": {"electrons_per_atom": 14.0, "centre_eV": -5.02, "lower_mark_eV": -5.1, "upper_mark_eV": -4.9}, "Ni 3d": {"electrons_per_atom": 8.9, "centre_eV": -2.43, "lower_mark_eV": -4.3, "upper_mark_eV": -1.3}, "Si 3p": {"electrons_per_atom": 3.2, "centre_eV": -3.98, "lower_mark_eV": -6.3, "upper_mark_eV": -1.1}, "H 1s": {"electrons_per_atom": 1.2, "centre_eV": -6.81, "lower_mark_eV": -8.0, "upper_mark_eV": -3.2}}, "states_at_the_fermi_level_per_eV_per_atom": 0.28, "mean_states_per_eV_per_atom_in_ranges_from_the_fermi_level": {"−1.5 to 0 eV": 0.52, "−0.3 to 0 eV": 0.29, "0 to 0.3 eV": 0.3, "0 to 1.5 eV": 0.31}, "shares_at_the_fermi_level_percent": {"Ni 3d": 44, "Lu 5d": 24, "Si 3p": 22, "H 1s": 1, "the rest": 9}, "states_at_the_fermi_level_per_eV_per_atom_of_its_element": {"Lu 5d": 0.34, "Lu 4f": 0.002, "Ni 3d": 0.31, "Si 3p": 0.31, "H 1s": 0.016}}, "ground_state": {"method": "r²SCAN", "program": "our DFT code", "energy_above_hull_meV_per_atom": 0, "magnetic_order": "none"}, "notes_on_the_results": {"notes": ["Within 1.5 eV of the Fermi level the density of states, per eV and atom and averaged over about 0.1 eV, is highest (1.42) at the lower end of that range. Within 1.5 eV of the Fermi level it is lowest (0.20) at +1.00 eV."]}, "run_times": {"this_property": ["Our DFT code, r²SCAN single point with density of states (10 atoms, 600 k-points, 3,610-point k-mesh for the density of states): 66 s on 16 vCPUs (Intel Xeon)."]}}